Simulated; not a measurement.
{"series": "Solutes and the host's own atoms diffusing along the Σ3 (111)[1-10] symmetric tilt boundary of Rh (fcc)", "what_changes": "the moving element", "about": "These values are gathered from the members' own records, and the series may have further members that aren't given here. A pair of members is compared in the methods that have both. The methods disagree on it if two put it in opposite orders, each by more than any stated margin, and it's otherwise too close to tell if one is within that margin. Signs are counted likewise. A percentage is null where the mean size is within the margin. Agreement between methods doesn't show that they're right.", "quantities": [{"quantity": "activation energy in the easiest direction, in eV", "methods_and_checks": [{"for": ["H", "B", "C", "N", "O", "F", "Mg", "Al", "Si", "P", "S", "Cl", "Ti", "Ni", "Cu", "Zn", "Mo", "Ru", "Rh's own atoms", "Ag", "Sn", "Ta", "W"], "about": "r²SCAN forms and saddles in the DFT code, from a learned potential's search, with the other methods as single points on those structures, scaled to their own lattices. They're at 0 K, with one defect in a small periodic cell. Each activation energy counts from the lowest state in its own cell, so a boundary that binds the mover can have a higher one than the crystal and still carry more. H, B, C, N and O were made to travel only as interstitials. This sort missed its lab check, of activation energies in metals. Differences between guests in one metal were off by 0.41 eV, or 148% of their measured size. Differences between metals' self-diffusion were off by 0.50 eV, or 54% of their measured size. Most guests' measurements are of the triple product, which includes segregation, and were compared with the route's top over the guest in the perfect crystal. The median of three of our higher-energy boundaries stood for a polycrystal. Each was taken in its easiest direction, though a real polycrystal needs the harder ones too."}, {"for": ["Mn", "Co"], "about": "r²SCAN forms and saddles in the DFT code, from a learned potential's search, with the other methods as single points on those structures, scaled to their own lattices. They're at 0 K, with one defect in a small periodic cell. Each activation energy counts from the lowest state in its own cell, so a boundary that binds the mover can have a higher one than the crystal and still carry more. H, B, C, N and O were made to travel only as interstitials. This sort missed its lab check, of activation energies in metals. Differences between guests in one metal were off by 0.41 eV, or 148% of their measured size. Differences between metals' self-diffusion were off by 0.50 eV, or 54% of their measured size. Most guests' measurements are of the triple product, which includes segregation, and were compared with the route's top over the guest in the perfect crystal. The median of three of our higher-energy boundaries stood for a polycrystal. Each was taken in its easiest direction, though a real polycrystal needs the harder ones too."}], "members": [{"member": "H", "r²SCAN": 0.36, "PBEsol": 0.46, "RPBE": 0.35}, {"member": "B", "r²SCAN": 1.66, "PBEsol": 1.81, "RPBE": 1.59}, {"member": "C", "r²SCAN": 1.38, "PBEsol": 1.58, "RPBE": 1.34}, {"member": "N", "r²SCAN": 1.07, "PBEsol": 1.24, "RPBE": 0.99}, {"member": "O", "r²SCAN": 1.42, "PBEsol": 1.38, "RPBE": 1.24}, {"member": "F", "r²SCAN": 2.31, "PBEsol": 2.45, "RPBE": 2.17}, {"member": "Mg", "r²SCAN": 3.24, "PBEsol": 3.56, "RPBE": 3.0}, {"member": "Al", "r²SCAN": 3.24, "PBEsol": 3.61, "RPBE": 3.02}, {"member": "Si", "r²SCAN": 2.59, "PBEsol": 3.01, "RPBE": 2.4}, {"member": "P", "r²SCAN": 1.81, "PBEsol": 2.29, "RPBE": 1.7}, {"member": "S", "r²SCAN": 2.07, "PBEsol": 2.42, "RPBE": 2.0}, {"member": "Cl", "r²SCAN": 2.22, "PBEsol": 2.63, "RPBE": 2.11}, {"member": "Ti", "r²SCAN": 3.31, "PBEsol": 3.63, "RPBE": 3.07}, {"member": "Mn", "r²SCAN": 3.27, "PBEsol": 3.69, "RPBE": 3.07}, {"member": "Co", "r²SCAN": 3.19, "PBEsol": 3.55, "RPBE": 2.99}, {"member": "Ni", "r²SCAN": 3.16, "PBEsol": 3.47, "RPBE": 2.91}, {"member": "Cu", "r²SCAN": 3.11, "PBEsol": 3.45, "RPBE": 2.9}, {"member": "Zn", "r²SCAN": 3.17, "PBEsol": 3.5, "RPBE": 2.94}, {"member": "Mo", "r²SCAN": 3.45, "PBEsol": 3.77, "RPBE": 3.24}, {"member": "Ru", "r²SCAN": 3.52, "PBEsol": 3.92, "RPBE": 3.29}, {"member": "Rh's own atoms", "r²SCAN": 3.27, "PBEsol": 3.62, "RPBE": 3.04}, {"member": "Ag", "r²SCAN": 3.09, "PBEsol": 3.44, "RPBE": 2.86}, {"member": "Sn", "r²SCAN": 3.09, "PBEsol": 3.38, "RPBE": 2.85}, {"member": "Ta", "r²SCAN": 3.36, "PBEsol": 3.69, "RPBE": 3.11}, {"member": "W", "r²SCAN": 3.7, "PBEsol": 3.97, "RPBE": 3.47}], "agreement": {"margin": 0.05, "PBEsol against r²SCAN": {"on_each_member's_sign": {"agree": 25, "disagree": 0}, "on_each_pair's_order": {"agree": 274, "disagree": 1, "too_close_to_tell": 25}, "mean_difference": 0.298, "mean_absolute_difference_as_percent_of_the_mean_size": 11.4, "mean_absolute_difference_in_changes_between_members_as_percent_of_their_mean_size": 13.0}, "RPBE against r²SCAN": {"on_each_member's_sign": {"agree": 25, "disagree": 0}, "on_each_pair's_order": {"agree": 275, "disagree": 0, "too_close_to_tell": 25}, "mean_difference": -0.176, "mean_absolute_difference_as_percent_of_the_mean_size": 6.7, "mean_absolute_difference_in_changes_between_members_as_percent_of_their_mean_size": 8.2}}}, {"quantity": "segregation energy of the lowest state, in eV (negative where it's bound)", "methods_and_checks": [{"for": ["H", "B", "C", "N", "O", "F", "Mg", "Al", "Si", "P", "S", "Cl", "Ti", "Ni", "Cu", "Zn", "Mo", "Ru", "Ag", "Sn", "Ta", "W"], "about": "r²SCAN forms and saddles in the DFT code, from a learned potential's search, with the other methods as single points on those structures, scaled to their own lattices. They're at 0 K, with one defect in a small periodic cell. Each activation energy counts from the lowest state in its own cell, so a boundary that binds the mover can have a higher one than the crystal and still carry more. H, B, C, N and O were made to travel only as interstitials. This sort missed its lab check, of activation energies in metals. Differences between guests in one metal were off by 0.41 eV, or 148% of their measured size. Differences between metals' self-diffusion were off by 0.50 eV, or 54% of their measured size. Most guests' measurements are of the triple product, which includes segregation, and were compared with the route's top over the guest in the perfect crystal. The median of three of our higher-energy boundaries stood for a polycrystal. Each was taken in its easiest direction, though a real polycrystal needs the harder ones too."}, {"for": ["Mn", "Co"], "about": "r²SCAN forms and saddles in the DFT code, from a learned potential's search, with the other methods as single points on those structures, scaled to their own lattices. They're at 0 K, with one defect in a small periodic cell. Each activation energy counts from the lowest state in its own cell, so a boundary that binds the mover can have a higher one than the crystal and still carry more. H, B, C, N and O were made to travel only as interstitials. This sort missed its lab check, of activation energies in metals. Differences between guests in one metal were off by 0.41 eV, or 148% of their measured size. Differences between metals' self-diffusion were off by 0.50 eV, or 54% of their measured size. Most guests' measurements are of the triple product, which includes segregation, and were compared with the route's top over the guest in the perfect crystal. The median of three of our higher-energy boundaries stood for a polycrystal. Each was taken in its easiest direction, though a real polycrystal needs the harder ones too."}], "members": [{"member": "H", "r²SCAN": 0.0, "PBEsol": 0.01, "RPBE": 0.01}, {"member": "B", "r²SCAN": 0.01, "PBEsol": 0.0, "RPBE": 0.0}, {"member": "C", "r²SCAN": 0.0, "PBEsol": 0.0, "RPBE": 0.0}, {"member": "N", "r²SCAN": 0.0, "PBEsol": -0.01, "RPBE": 0.0}, {"member": "O", "r²SCAN": -0.04, "PBEsol": -0.03, "RPBE": -0.03}, {"member": "F", "r²SCAN": -0.16, "PBEsol": -0.17, "RPBE": -0.15}, {"member": "Mg", "r²SCAN": -0.1, "PBEsol": -0.11, "RPBE": -0.09}, {"member": "Al", "r²SCAN": -0.08, "PBEsol": -0.08, "RPBE": -0.07}, {"member": "Si", "r²SCAN": -0.07, "PBEsol": -0.07, "RPBE": -0.06}, {"member": "P", "r²SCAN": -0.07, "PBEsol": -0.08, "RPBE": -0.08}, {"member": "S", "r²SCAN": -0.08, "PBEsol": -0.1, "RPBE": -0.08}, {"member": "Cl", "r²SCAN": -0.1, "PBEsol": -0.1, "RPBE": -0.09}, {"member": "Ti", "r²SCAN": -0.1, "PBEsol": -0.1, "RPBE": -0.08}, {"member": "Mn", "r²SCAN": -0.07, "PBEsol": -0.06, "RPBE": -0.06}, {"member": "Co", "r²SCAN": -0.06, "PBEsol": -0.07, "RPBE": -0.07}, {"member": "Ni", "r²SCAN": -0.04, "PBEsol": -0.06, "RPBE": -0.05}, {"member": "Cu", "r²SCAN": -0.1, "PBEsol": -0.11, "RPBE": -0.09}, {"member": "Zn", "r²SCAN": -0.1, "PBEsol": -0.11, "RPBE": -0.09}, {"member": "Mo", "r²SCAN": -0.06, "PBEsol": -0.06, "RPBE": -0.05}, {"member": "Ru", "note": "For Ru in place of Rh, with one Rh vacancy, in the perfect crystal: the final single point at its highest point in any direction is magnetic, which lowers it by 0.15 eV in r²SCAN, and it wasn't relaxed in that state.", "r²SCAN": -0.02, "PBEsol": -0.02, "RPBE": -0.02}, {"member": "Ag", "r²SCAN": -0.09, "PBEsol": -0.08, "RPBE": -0.08}, {"member": "Sn", "r²SCAN": -0.04, "PBEsol": -0.03, "RPBE": -0.03}, {"member": "Ta", "r²SCAN": -0.08, "PBEsol": -0.08, "RPBE": -0.07}, {"member": "W", "r²SCAN": -0.06, "PBEsol": -0.07, "RPBE": -0.05}], "agreement": {"margin": 0.05, "PBEsol against r²SCAN": {"on_each_member's_sign": {"agree": 16, "disagree": 0, "too_close_to_tell": 8}, "on_each_pair's_order": {"agree": 100, "disagree": 0, "too_close_to_tell": 176}, "mean_difference": -0.00333, "mean_absolute_difference_as_percent_of_the_mean_size": 11.8, "mean_absolute_difference_in_changes_between_members_as_percent_of_their_mean_size": null}, "RPBE against r²SCAN": {"on_each_member's_sign": {"agree": 14, "disagree": 0, "too_close_to_tell": 10}, "on_each_pair's_order": {"agree": 92, "disagree": 0, "too_close_to_tell": 184}, "mean_difference": 0.00542, "mean_absolute_difference_as_percent_of_the_mean_size": 13.7, "mean_absolute_difference_in_changes_between_members_as_percent_of_their_mean_size": null}}}, {"quantity": "activation energy in the easiest direction less the perfect crystal's, in eV", "methods_and_checks": [{"for": ["H", "B", "C", "N", "O", "F", "Mg", "Al", "Si", "P", "S", "Cl", "Ti", "Ni", "Cu", "Zn", "Mo", "Ru", "Rh's own atoms", "Ag", "Sn", "Ta", "W"], "about": "r²SCAN forms and saddles in the DFT code, from a learned potential's search, with the other methods as single points on those structures, scaled to their own lattices. They're at 0 K, with one defect in a small periodic cell. Each activation energy counts from the lowest state in its own cell, so a boundary that binds the mover can have a higher one than the crystal and still carry more. H, B, C, N and O were made to travel only as interstitials. This sort missed its lab check, of activation energies in metals. Differences between guests in one metal were off by 0.41 eV, or 148% of their measured size. Differences between metals' self-diffusion were off by 0.50 eV, or 54% of their measured size. Most guests' measurements are of the triple product, which includes segregation, and were compared with the route's top over the guest in the perfect crystal. The median of three of our higher-energy boundaries stood for a polycrystal. Each was taken in its easiest direction, though a real polycrystal needs the harder ones too."}, {"for": ["Mn", "Co"], "about": "r²SCAN forms and saddles in the DFT code, from a learned potential's search, with the other methods as single points on those structures, scaled to their own lattices. They're at 0 K, with one defect in a small periodic cell. Each activation energy counts from the lowest state in its own cell, so a boundary that binds the mover can have a higher one than the crystal and still carry more. H, B, C, N and O were made to travel only as interstitials. This sort missed its lab check, of activation energies in metals. Differences between guests in one metal were off by 0.41 eV, or 148% of their measured size. Differences between metals' self-diffusion were off by 0.50 eV, or 54% of their measured size. Most guests' measurements are of the triple product, which includes segregation, and were compared with the route's top over the guest in the perfect crystal. The median of three of our higher-energy boundaries stood for a polycrystal. Each was taken in its easiest direction, though a real polycrystal needs the harder ones too."}], "members": [{"member": "H", "r²SCAN": -0.01, "PBEsol": -0.03, "RPBE": -0.02}, {"member": "B", "r²SCAN": -0.51, "PBEsol": -0.5, "RPBE": -0.45}, {"member": "C", "r²SCAN": -0.23, "PBEsol": -0.24, "RPBE": -0.2}, {"member": "N", "r²SCAN": -0.17, "PBEsol": -0.16, "RPBE": -0.14}, {"member": "O", "r²SCAN": -0.11, "PBEsol": -0.1, "RPBE": -0.09}, {"member": "F", "r²SCAN": -0.15, "PBEsol": -0.02, "RPBE": -0.15}, {"member": "Mg", "r²SCAN": -0.36, "PBEsol": -0.37, "RPBE": -0.31}, {"member": "Al", "r²SCAN": -0.22, "PBEsol": -0.2, "RPBE": -0.18}, {"member": "Si", "r²SCAN": -0.26, "PBEsol": -0.23, "RPBE": -0.21}, {"member": "P", "r²SCAN": -0.26, "PBEsol": -0.22, "RPBE": -0.19}, {"member": "S", "r²SCAN": -0.1, "PBEsol": -0.09, "RPBE": -0.08}, {"member": "Cl", "r²SCAN": -0.51, "PBEsol": -0.55, "RPBE": -0.48}, {"member": "Ti", "r²SCAN": -0.42, "PBEsol": -0.44, "RPBE": -0.39}, {"member": "Mn", "r²SCAN": -0.35, "PBEsol": -0.22, "RPBE": -0.26}, {"member": "Co", "r²SCAN": -0.25, "PBEsol": -0.24, "RPBE": -0.22}, {"member": "Ni", "r²SCAN": -0.28, "PBEsol": -0.3, "RPBE": -0.28}, {"member": "Cu", "r²SCAN": -0.33, "PBEsol": -0.33, "RPBE": -0.32}, {"member": "Zn", "r²SCAN": -0.31, "PBEsol": -0.31, "RPBE": -0.3}, {"member": "Mo", "r²SCAN": -0.48, "PBEsol": -0.46, "RPBE": -0.44}, {"member": "Ru", "note": "For Ru in place of Rh, with one Rh vacancy, in the perfect crystal: the final single point at its highest point in any direction is magnetic, which lowers it by 0.15 eV in r²SCAN, and it wasn't relaxed in that state.", "r²SCAN": -0.39, "PBEsol": -0.52, "RPBE": -0.46}, {"member": "Rh's own atoms", "r²SCAN": -0.43, "PBEsol": -0.45, "RPBE": -0.4}, {"member": "Ag", "r²SCAN": -0.37, "PBEsol": -0.39, "RPBE": -0.34}, {"member": "Sn", "r²SCAN": -0.33, "PBEsol": -0.37, "RPBE": -0.32}, {"member": "Ta", "r²SCAN": -0.35, "PBEsol": -0.36, "RPBE": -0.34}, {"member": "W", "r²SCAN": -0.47, "PBEsol": -0.46, "RPBE": -0.43}], "agreement": {"margin": 0.05, "PBEsol against r²SCAN": {"on_each_member's_sign": {"agree": 23, "disagree": 0, "too_close_to_tell": 2}, "on_each_pair's_order": {"agree": 226, "disagree": 3, "too_close_to_tell": 71}, "mean_difference": 0.0036, "mean_absolute_difference_as_percent_of_the_mean_size": 10.1, "mean_absolute_difference_in_changes_between_members_as_percent_of_their_mean_size": 32.1}, "RPBE against r²SCAN": {"on_each_member's_sign": {"agree": 24, "disagree": 0, "too_close_to_tell": 1}, "on_each_pair's_order": {"agree": 222, "disagree": 0, "too_close_to_tell": 78}, "mean_difference": 0.026, "mean_absolute_difference_as_percent_of_the_mean_size": 10.6, "mean_absolute_difference_in_changes_between_members_as_percent_of_their_mean_size": 20.8}}}, {"quantity": "activation energy of that mover's dilute flux in the easiest direction less the perfect crystal's, in eV (with the segregation energy counted)", "methods_and_checks": [{"for": ["H", "B", "C", "N", "O", "F", "Mg", "Al", "Si", "P", "S", "Cl", "Ti", "Ni", "Cu", "Zn", "Mo", "Ru", "Ag", "Sn", "Ta", "W"], "about": "r²SCAN forms and saddles in the DFT code, from a learned potential's search, with the other methods as single points on those structures, scaled to their own lattices. They're at 0 K, with one defect in a small periodic cell. Each activation energy counts from the lowest state in its own cell, so a boundary that binds the mover can have a higher one than the crystal and still carry more. H, B, C, N and O were made to travel only as interstitials. This sort missed its lab check, of activation energies in metals. Differences between guests in one metal were off by 0.41 eV, or 148% of their measured size. Differences between metals' self-diffusion were off by 0.50 eV, or 54% of their measured size. Most guests' measurements are of the triple product, which includes segregation, and were compared with the route's top over the guest in the perfect crystal. The median of three of our higher-energy boundaries stood for a polycrystal. Each was taken in its easiest direction, though a real polycrystal needs the harder ones too."}, {"for": ["Mn", "Co"], "about": "r²SCAN forms and saddles in the DFT code, from a learned potential's search, with the other methods as single points on those structures, scaled to their own lattices. They're at 0 K, with one defect in a small periodic cell. Each activation energy counts from the lowest state in its own cell, so a boundary that binds the mover can have a higher one than the crystal and still carry more. H, B, C, N and O were made to travel only as interstitials. This sort missed its lab check, of activation energies in metals. Differences between guests in one metal were off by 0.41 eV, or 148% of their measured size. Differences between metals' self-diffusion were off by 0.50 eV, or 54% of their measured size. Most guests' measurements are of the triple product, which includes segregation, and were compared with the route's top over the guest in the perfect crystal. The median of three of our higher-energy boundaries stood for a polycrystal. Each was taken in its easiest direction, though a real polycrystal needs the harder ones too."}], "members": [{"member": "H", "r²SCAN": -0.01, "PBEsol": -0.01, "RPBE": -0.01}, {"member": "B", "r²SCAN": -0.5, "PBEsol": -0.5, "RPBE": -0.45}, {"member": "C", "r²SCAN": -0.23, "PBEsol": -0.24, "RPBE": -0.2}, {"member": "N", "r²SCAN": -0.17, "PBEsol": -0.16, "RPBE": -0.14}, {"member": "O", "r²SCAN": -0.14, "PBEsol": -0.14, "RPBE": -0.12}, {"member": "F", "r²SCAN": -0.31, "PBEsol": -0.19, "RPBE": -0.3}, {"member": "Mg", "r²SCAN": -0.46, "PBEsol": -0.48, "RPBE": -0.4}, {"member": "Al", "r²SCAN": -0.31, "PBEsol": -0.27, "RPBE": -0.25}, {"member": "Si", "r²SCAN": -0.33, "PBEsol": -0.3, "RPBE": -0.27}, {"member": "P", "r²SCAN": -0.33, "PBEsol": -0.3, "RPBE": -0.27}, {"member": "S", "r²SCAN": -0.18, "PBEsol": -0.19, "RPBE": -0.16}, {"member": "Cl", "r²SCAN": -0.61, "PBEsol": -0.64, "RPBE": -0.57}, {"member": "Ti", "r²SCAN": -0.51, "PBEsol": -0.54, "RPBE": -0.48}, {"member": "Mn", "r²SCAN": -0.42, "PBEsol": -0.28, "RPBE": -0.32}, {"member": "Co", "r²SCAN": -0.31, "PBEsol": -0.31, "RPBE": -0.29}, {"member": "Ni", "r²SCAN": -0.32, "PBEsol": -0.36, "RPBE": -0.33}, {"member": "Cu", "r²SCAN": -0.43, "PBEsol": -0.44, "RPBE": -0.41}, {"member": "Zn", "r²SCAN": -0.4, "PBEsol": -0.42, "RPBE": -0.39}, {"member": "Mo", "r²SCAN": -0.54, "PBEsol": -0.52, "RPBE": -0.5}, {"member": "Ru", "note": "For Ru in place of Rh, with one Rh vacancy, in the perfect crystal: the final single point at its highest point in any direction is magnetic, which lowers it by 0.15 eV in r²SCAN, and it wasn't relaxed in that state.", "r²SCAN": -0.42, "PBEsol": -0.54, "RPBE": -0.48}, {"member": "Ag", "r²SCAN": -0.46, "PBEsol": -0.47, "RPBE": -0.41}, {"member": "Sn", "r²SCAN": -0.37, "PBEsol": -0.4, "RPBE": -0.34}, {"member": "Ta", "r²SCAN": -0.43, "PBEsol": -0.44, "RPBE": -0.41}, {"member": "W", "r²SCAN": -0.53, "PBEsol": -0.53, "RPBE": -0.49}], "agreement": {"margin": 0.05, "PBEsol against r²SCAN": {"on_each_member's_sign": {"agree": 23, "disagree": 0, "too_close_to_tell": 1}, "on_each_pair's_order": {"agree": 201, "disagree": 1, "too_close_to_tell": 74}, "mean_difference": 0.00208, "mean_absolute_difference_as_percent_of_the_mean_size": 8.4, "mean_absolute_difference_in_changes_between_members_as_percent_of_their_mean_size": 30.5}, "RPBE against r²SCAN": {"on_each_member's_sign": {"agree": 23, "disagree": 0, "too_close_to_tell": 1}, "on_each_pair's_order": {"agree": 206, "disagree": 0, "too_close_to_tell": 70}, "mean_difference": 0.0304, "mean_absolute_difference_as_percent_of_the_mean_size": 10.0, "mean_absolute_difference_in_changes_between_members_as_percent_of_their_mean_size": 20.1}}}]}